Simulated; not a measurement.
{"film": "amorphous In–Ga–Zn oxide (In:Ga:Zn = 2:2:1)", "defect": "one added F", "series": "Added F atoms in amorphous In–Ga–Zn oxide (In:Ga:Zn = 2:2:1), from site to site", "method": "Plane-wave PAW DFT in our DFT code, at the one k-point (¼, ¼, ¼) and at the film's own fixed lattice. r²SCAN found the structures, with the middle of a smooth cutoff at 330 eV in the searches and then at 540 eV. HSE06, DD-PBE0 and HISS are single points at those structures, at 510 eV. DD-PBE0 has 1/ε∞ = 0.278 of exact exchange, by the film's calculated ε∞, and HISS is a double range-separated hybrid. An even number of electrons was relaxed without spin, and then tested for a lower magnetic state in r²SCAN, but not in the hybrids. \"HSE06, relaxed\" is no single point, but has each structure converged again in HSE06. At each charge DFT relaxed starting structures about the site. Where a first round of those gave a form of the wanted sort, with an even number of electrons, a learned potential proposed more. The lowest form of that sort was taken, which needn't be the lowest in the cell. Where hops were searched, it then settled, step by step, into any lower minimum that it reaches with its charge kept, either over less than 0.2 eV or, if that minimum is no hop away, by a way no higher than its lowest hop. The film wasn't annealed about it. Only the ion F⁻ was searched, between the film's atoms or in the place of an O that it pushes out. The first starts lay within about 3.5 Å of the chosen O, and were followed wherever they relaxed to. A hop moves the defect by over 1.5 Å, or changes which anions are bonded to each other. It keeps its charge all the way, and in r²SCAN has a barrier back of at least 0.15 eV. Ways on which the charge leaves for a band weren't aimed at, and don't count. A move of under 2.5 Å counts only if the ion both loses a metal and gains one. Changing places with an O was hardly searched. A hop may only cross the void that it's in, and leaving that can take several times as much, so the lowest doesn't show how mobile it is. A hop's barrier is r²SCAN's highest saddle over the start, with no zero-point energy or correction for images. Where it has several, those within 0.1 eV of that one were tested too, and some lower ones, as where its prefactor is large. Its rate adds the waiting time over any of them that lengthens the wait by a quarter or more in some method. An untested one may still be the slowest. A rate is along that one way, and counts no time in any minimum but the start. A hop's end may fall further. A single hop may be undone, so these aren't the activation energies of diffusion. Climbing-image nudged elastic bands (NEBs) ran towards the likeliest neighbouring minima. A saddle was sought at each hump, and any that converged was relaxed down both sides, until saddles, or NEBs with no hump, joined the two ends, or a few rounds had run. The lowest hops found are given, with each sort of end in turn. Rates are from harmonic transition-state theory with quantum modes and no thermal expansion, times Skodje and Truhlar's tunnelling factor for a parabolic barrier. A prefactor is one saddle's rate divided by exp(−barrier/kT), so it includes the zero-point energy, which the barrier leaves out. Every method's rate has r²SCAN's prefactor, in which any other mode within 15 cm⁻¹ of zero counts as 15. The modes are the whole cell's, at the lower cutoff. Structures and charges are r²SCAN's. A way that was still unjoined after a few rounds of NEBs was dropped, unless those put it under every joined hop, in which case more were run. In, Ga and Zn count as bonded to O, F or N within 2.65, 2.35 and 2.5 Å, and to Cl within 0.35 more. Two anions are bonded within 2.1 Å, or 2.3 with Cl. A metal's count of O leaves out an added O₂. Its bond to O is broken or made if it passes that length by 0.15 Å on both sides.", "film's_making": "The film is modelled by 8 cubic, periodic and stoichiometric cells of 168 atoms, with no surface and no hydrogen of their own. A learned potential cooled each from a melt, at 10 K/ps from 1,900 to 700 K, at no pressure. r²SCAN relaxed the cells to zero pressure, though a cube keeps a shear stress of about 1 GPa, and aged them: it put a vacancy (neutral, and +2) or a proton at each O, or a hydride beside each metal atom, relaxed, undid that and relaxed again, and kept any form that was over 0.04 eV lower with no O–O or metal–metal bond. A wider search can still find lower ones. A sputtered or ALD film isn't made so, and its structure may differ.", "known_errors": "At 14 sites of seven such defects in two compositions, r²SCAN's search was repeated with about twice the starts and paths. Two, of F and Cl in an O's place, found lower starts and hadn't ended. Of the others' 14 lowest barriers, eight stayed within 0.05 eV, and six fell, by 3 to 23%, so a lower hop is often missed. Converged again in cells four times as large, in r²SCAN at the lower cutoff, 13 barriers moved by 0.06 eV (root mean square; 4% of their mean), and one of them by about 20%. Another, which moves 26 atoms, didn't converge there. At the same structures, 94 r²SCAN barriers, none of them O₂'s, differed in VASP by 0.05 eV (root mean square; 4% of their mean), and the oxide ion's by 9%. Against the RPA at the same structures, 131 barriers of F, Cl, N₂ and the oxide ion differed by 8% in r²SCAN, 4% in HSE06, 5% in DD-PBE0 and 14% in HISS (root mean squares, over their mean of 1.3 eV). These defects' prefactors weren't tested, and nor was the harmonic approximation.", "lab_check": "We know of no measured barrier or rate that is surely this defect's, so these values are unchecked.", "cell": {"atoms": "In28 Ga28 Zn14 O98", "side_Å": 12.82, "film's_density_g/cm³": 5.88}, "site": "cell 5, site 70, an O that was chosen at random, apart from its cell's others", "charges": [{"charge": "−1", "start": {"it_is": "a fluoride ion", "its_anions": [{"atom": "F", "its_metals_(and_how_many_O_each_has)": "In at 2.16 Å (5 O), In at 2.19 Å (5 O), In at 2.62 Å (5 O)", "Bader_charge_e": -0.8}]}, "search": "21 relaxations at neighbouring places, 28 NEBs and 11 saddles, some of which may be the same", "hops": [{"hop": "F moves to another place", "its_move_Å": 3.08, "its_metals": {"kept": "In", "lost": "In2", "gained": "GaZn"}, "saddles_on_the_way": 2, "film's_change": {"furthest_move": "F by 3.08 Å", "move_over_0.5_Å": "1 F, 2 O and 1 Zn", "bonds_broken": "1 In–O and 1 Zn–O", "bonds_made": "1 In–O and 1 Ga–O"}, "saddle": {"its_unstable_mode_moves_most": "F", "its_anions": [{"atom": "F", "its_metals_(and_how_many_O_each_has)": "Ga at 1.92 Å (4 O), In at 2.17 Å (5 O)", "Bader_charge_e": -0.8}], "atoms_within_3.5_Å_of_the_moving_F_xyz": "F 0.00 0.00 0.00; Ga -0.51 1.61 -0.92; In 1.28 0.47 1.68; O -1.56 0.14 -1.83; O 0.41 2.30 0.86; Zn -1.96 -1.39 -0.71; O 1.37 -1.64 1.38; O -0.35 -2.40 -1.50; In 1.53 -2.65 -0.39; O -0.44 -0.04 3.11; O 0.72 2.19 -2.16; O 3.12 0.94 0.75; Ga -0.53 -1.20 -3.09", "imaginary_wavenumber_cm⁻¹": 108}, "end": {"it_is": "a fluoride ion", "its_anions": [{"atom": "F", "its_metals_(and_how_many_O_each_has)": "Zn at 2.01 Å (4 O), Ga at 2.07 Å (4 O), In at 2.50 Å (5 O)", "Bader_charge_e": -0.79}]}, "end_over_the_start_eV": {"r²SCAN": 0.81, "HSE06": 0.81, "DD-PBE0": 0.83, "HISS": 0.91, "HSE06, relaxed": 0.8}, "barrier_eV": {"r²SCAN": 1.06, "HSE06": 1.07, "DD-PBE0": 1.08, "HISS": 1.15, "HSE06, relaxed": 1.05}, "barrier's_range_across_methods": {"eV": 0.1, "percent_of_their_mean": 9}, "repeats": [{"method": "Exact exchange with RPA correlation in our DFT code, on r²SCAN's orbitals, with a screening cutoff of 200 eV and at the same k-point and structures. The program warns of so coarse a mesh, but in one InGaZnO₄ cell a 2×2×2 one moved a level and two barriers of vacancies or H by under 0.01 eV (about 1% of a barrier).", "barrier_eV": 1.05}], "zero-point_change_eV": -0.01, "rates": {"100 °C": {"prefactor_THz": 1.8, "log10_of_the_rate_per_second": {"r²SCAN": -2.0, "HSE06": -2.1, "DD-PBE0": -2.3, "HISS": -3.3, "HSE06, relaxed": -2.0}, "range_in_decades": 1.3}, "250 °C": {"prefactor_THz": 1.8, "log10_of_the_rate_per_second": {"r²SCAN": 2.1, "HSE06": 2.0, "DD-PBE0": 1.9, "HISS": 1.1, "HSE06, relaxed": 2.1}, "range_in_decades": 0.9}, "400 °C": {"prefactor_THz": 1.8, "log10_of_the_rate_per_second": {"r²SCAN": 4.3, "HSE06": 4.3, "DD-PBE0": 4.2, "HISS": 3.6, "HSE06, relaxed": 4.4}, "range_in_decades": 0.7}}}, {"hop": "F moves to another place", "its_move_Å": 3.72, "its_metals": {"kept": "none", "lost": "In3", "gained": "InGaZn"}, "saddles_on_the_way": 2, "film's_change": {"furthest_move": "F by 3.72 Å", "move_over_0.5_Å": "1 F and 2 O", "bonds_broken": "2 In–O and 1 Zn–O", "bonds_made": "2 In–O"}, "saddle": {"its_unstable_mode_moves_most": "F", "its_anions": [{"atom": "F", "its_metals_(and_how_many_O_each_has)": "Ga at 1.95 Å (4 O), Ga at 2.33 Å (4 O), Zn at 2.41 Å (4 O)", "Bader_charge_e": -0.82}], "atoms_within_3.5_Å_of_the_moving_F_xyz": "F 0.00 0.00 0.00; Ga -0.45 -1.15 -1.51; Ga -0.58 2.03 0.99; Zn -1.39 -1.13 1.61; O -0.61 -2.33 0.10; O 1.01 -0.14 -2.23; O -1.12 0.65 2.11; O 0.45 2.50 -0.49; In 2.73 -0.14 -0.97; Zn 0.35 1.74 -2.36; In 1.32 -2.54 1.18; O -2.17 -0.56 -2.21; O 0.57 -1.42 2.76; O 2.35 -2.35 -0.66; In 0.79 0.67 3.32", "imaginary_wavenumber_cm⁻¹": 149}, "end": {"it_is": "a fluoride ion", "its_anions": [{"atom": "F", "its_metals_(and_how_many_O_each_has)": "Zn at 2.01 Å (3 O), In at 2.24 Å (4 O), Ga at 2.28 Å (4 O)", "Bader_charge_e": -0.8}]}, "end_over_the_start_eV": {"r²SCAN": 0.71, "HSE06": 0.62, "DD-PBE0": 0.6, "HISS": 0.5, "HSE06, relaxed": 0.61}, "barrier_eV": {"r²SCAN": 2.02, "HSE06": 2.02, "DD-PBE0": 2.05, "HISS": 2.19, "HSE06, relaxed": 2.01}, "barrier's_range_across_methods": {"eV": 0.18, "percent_of_their_mean": 9}, "zero-point_change_eV": 0.0, "rates": {"100 °C": {"prefactor_THz": 7.5, "log10_of_the_rate_per_second": {"r²SCAN": -14.4, "HSE06": -14.4, "DD-PBE0": -14.8, "HISS": -16.7, "HSE06, relaxed": -14.3}, "range_in_decades": 2.4}, "250 °C": {"prefactor_THz": 7.7, "log10_of_the_rate_per_second": {"r²SCAN": -6.5, "HSE06": -6.6, "DD-PBE0": -6.8, "HISS": -8.2, "HSE06, relaxed": -6.5}, "range_in_decades": 1.7}, "400 °C": {"prefactor_THz": 7.8, "log10_of_the_rate_per_second": {"r²SCAN": -2.2, "HSE06": -2.3, "DD-PBE0": -2.4, "HISS": -3.5, "HSE06, relaxed": -2.2}, "range_in_decades": 1.3}}}], "barriers_of_the_other_hops_that_were_found,_in_r²SCAN_at_the_lower_cutoff_eV": [2.03]}], "note_on_the_runs": "A run of rough relaxations has up to four, with the time of all and the steps of the longest.", "run_times": ["rough r²SCAN relaxations of a search, in our DFT code, 6 runs (169 atoms): 158 to 1,955 s each on 4 vCPUs (AMD EPYC, Intel Xeon).", "rough r²SCAN bands, with their saddles and descents, in our DFT code, 28 runs (169 atoms): 476 to 3,383 s each on 4 vCPUs (AMD EPYC, Intel Xeon).", "r²SCAN saddle search and single point, in our DFT code, 2 runs (169 atoms): 285 to 904 s each on 8 vCPUs (AMD EPYC, Intel Xeon).", "single points in HSE06, DD-PBE0, HISS, with the search for lower states, in our DFT code, 4 runs (169 atoms): 39 to 62 s each on one H100.", "HSE06 saddle search and single point, in our DFT code, 2 runs (169 atoms): 36 to 37 s each on one H100.", "r²SCAN relaxation and single point, in our DFT code, 2 runs (169 atoms): 173 to 344 s each on 8 vCPUs (AMD EPYC, Intel Xeon).", "HSE06 relaxation and single point, in our DFT code, 2 runs (169 atoms): 23 s each on one H100.", "the whole cell's rough r²SCAN force constants, by finite differences, in our DFT code, 3 runs (169 atoms): 210 to 247 s each on one H100.", "single point with r²SCAN, then the RPA, in our DFT code, 2 runs (169 atoms): 91 to 99 s each on one H100."]}